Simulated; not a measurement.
{"material": "Fd-3m NdPt₂(110) on R3c ZnSnO₃(11-20)", "family": "metals on semiconductors and insulators", "design": {"substrate": "ZnSnO3", "film": "NdPt2", "fit": 1}, "method": "One abrupt interface between two stoichiometric slabs in vacuum, at 0 K, with the film strained to the substrate. Indices are on the axes of each space group's standard setting. Each crystal was relaxed beforehand in r²SCAN+rVV10 in VASP. The learned potential PET-MAD ranked its faces and endings, and with D3 chose the arrangement, and but for magnetic metals and some other magnets set the film's thinning and inner displacements and each slab's far face, which DFT holds as they are. r²SCAN+rVV10 in our DFT code (PAW, 480 eV, dipole correction) relaxed up to 6 Å on each side of the interface, and the same atoms of each slab alone, for up to three pairs of endings. The values are those of the pair with the highest work of separation less the cost of its two cuts, which is the potential's less what the bare slabs gain in DFT. Band edges are those of the unstrained bulk crystals in HSE06, plus any spin–orbit shift from r²SCAN in VASP, lined up by the atoms' potentials in each slab's middle, and followed to the interface along any field there.", "check_against_measurements": {"summary": "The barriers were compared with published measurements on 249 pairs, whatever face was measured and with a pair's two barriers related by its measured gap, and were 0.45 eV off for electrons and 0.53 for holes (root mean square), with the largest misses on wide gaps. Their differences between two substrates under one metal beat predicting none, though for electrons only narrowly without the gaps of over 5 eV, but those between two metals on one substrate didn't: they were 0.44 eV off against 0.38, though 70% of those measured at 0.2 eV or more had the right sign. The works were compared with those of 62 pairs, mostly from liquid drops on ceramics or glass and then raised by 28% (the median by which the solid metals' calculated surface energies exceed their liquids' measured surface tensions), and were 0.76 J/m² too high on average, most of all on nitrides, SiC and diamond, and their differences were worse than predicting none (1.04 against 0.54 J/m²). The dipole is unchecked. Where two metals' barriers were calculated to differ by 0.65 eV or more, the measured difference was typically a third of that, so a ranking of metals is the calculation's, and may not hold in real contacts. The 25 electron barriers that were calculated at 0.6 eV or less, with 1.5 eV or more for holes, were 0.5 eV too low on average. About a fifth of the library was added after this comparison: most of its magnets, ordered alloys and semimetals, every crystal of over 24 atoms, and those with Pr, Nd or a noble gas. Eleven electron barriers with those metals, seven of them Cr's, were then 0.77 eV off, or 0.43 without Cr on BN, which was 2.2 eV too low. Three more were stopped unfinished.", "properties": {"electron barrier": {"bar": "missed, with an error in a change of substrate of 0.63 eV, against a bar of 0.40 and 1.31 for predicting no change", "least_change_taken_as_resolved": "0.65 eV"}, "hole barrier": {"bar": "missed, with an error in a change of substrate of 0.80 eV, against a bar of 0.40 and 1.71 for predicting no change", "least_change_taken_as_resolved": "0.8 eV"}}, "failed": {"a barrier's change between two metals on one substrate": "an error of 0.44 eV, against a bar of 0.40 and 0.38 for predicting no change", "work of separation": "an error in a change of 1.04 J/m², against a bar of 0.45 and 0.54 for predicting no change"}}, "known_limit": "Against measurements of liquid metals on crystals with a gap, this method's works of separation did worse than predicting no change. They are those of ideal, clean faces, and can be many times the measured ones, above all on diamond, SiC and nitrides. Our DFT code often warns that a k-mesh, which is shifted off Γ, lacks the crystal's symmetry. For 107 bulk crystals with that warning, the HSE06 gaps were within 0.1 eV of VASP's. Its effect on the slabs is untested.", "warnings": ["The 4f electrons of Nd are held in the core, as for a trivalent atom, by pslibrary's PAW files with an added f projector that was set by agreement with VASP.", "Nothing tests how far the two crystals would react in time, or whether this interface could be grown. Other faces, endings or oxygen contents can give very different values."], "caution": "Some of these results are doubtful; see the notes after them.", "substrate": {"formula": "ZnSnO3", "space_group": "R3c", "lattice_lengths_A": [5.268, 5.268, 13.991], "face": "(11-20)", "cells_in_the_ending": 1, "outer_planes_before_relaxing": "O₃, Zn₂Sn₂ at 1.0 Å, O₃ at 1.9 Å, O₃ at 2.8 Å", "on_the_relaxed_bare_face": "each element's outermost atom lies at a depth of 0.0 Å for O, 0.9 Å for Zn and 1.1 Å for Sn", "hse06_gap_eV": 3.15, "r2scan_rvv10_gap_without_spin_orbit_coupling_eV": 1.97, "spin_orbit_coupling_included": true, "bare_ionisation_energy_eV": 8.79, "bare_electron_affinity_eV": 5.64}, "film": {"formula": "NdPt2", "space_group": "Fd-3m", "lattice_lengths_A": [7.74, 7.74, 7.74], "face": "(110)", "cells_in_the_ending": 1, "outer_planes_before_relaxing": "Pt, Nd₂Pt₂ at 1.4 Å, Pt₂ at 2.7 Å (the cut goes through a plane of Pt₂, and leaves it partly filled, with Pt)", "on_the_relaxed_bare_face": "each element's outermost atom lies at a depth of 0.0 Å for Pt and 1.0 Å for Nd", "note": "The lattice lengths are the unstrained crystal's, and the bare levels the strained film's.", "bare_work_function_eV": 3.97}, "fit": "1 cell of NdPt₂(110) on 1 of ZnSnO₃(11-20), with [1-10] along [1-10-1], in 42.6 Å² and 100 atoms; the film is strained by +4.4% and −3.8% in the plane and +0.5% along its normal", "values": {"electron_barrier_eV": -0.1, "hole_barrier_eV": 3.25, "work_of_separation_J_per_m2": 2.79, "shortest_distance_across_A": 2.26, "interface_dipole_eV": -1.57}, "standard_errors": {"electron_barrier_eV": 0.2, "hole_barrier_eV": 0.2, "interface_dipole_eV": 0.2}, "definitions": {"electron_barrier_eV": "The substrate's conduction edge less the Fermi level.", "hole_barrier_eV": "The Fermi level less the substrate's valence edge.", "work_of_separation_J_per_m2": "The energy to part the interface into two relaxed slabs, with the film still strained.", "shortest_distance_across_A": "The shortest distance between an atom of the substrate and one of the film.", "interface_dipole_eV": "How far joining raises the film's levels against the substrate's, from where a common vacuum level puts them.", "standard_errors": "Rough allowances for tied endings, a field in a slab, charge in r²SCAN's bands or a semimetal's gap on the k-mesh. They aren't statistical, and leave out the method's own error."}, "search": ["the learned potential PET-MAD, with D3's dispersion, relaxed 32 placings of 3 pairs of endings, and has a work of separation of 2.99 J/m² for this one", "ZnSnO₃ ends, before relaxing and in one cell of its face, in O₃, Zn₂Sn₂ at 1.0 Å, O₃ at 1.9 Å, O₃ at 2.8 Å", "NdPt₂ ends, before relaxing and in one cell of its face, in Pt, Nd₂Pt₂ at 1.4 Å, Pt₂ at 2.7 Å (the cut goes through a plane of Pt₂, and leaves it partly filled, with Pt)", "the potential has no spin, and was given La in place of Nd"], "other_endings": ["in the same DFT with NdPt₂ ending in Pt₂, Nd₂Pt₂ at 1.4 Å, Pt₂ at 2.7 Å, which ranks 0.23 J/m² behind: electron barrier 0.09 eV, hole barrier 3.06 eV, dipole −2.08 eV and work of separation 2.64 J/m², with a bare work function of 3.65 eV for NdPt₂ and Pt–O nearest across (its joined cell's furthest atom, of Nd, moved 0.92 Å; less sure, for charge in r²SCAN's own bands and a rearranged bare slab)", "in the same DFT with NdPt₂ ending in Nd₂Pt₂, Pt₂ at 1.4 Å, Nd₂Pt₂ at 2.7 Å, which ranks 0.26 J/m² behind: electron barrier −0.19 eV, hole barrier 3.33 eV, dipole −2.31 eV and work of separation 2.62 J/m², with a bare work function of 3.14 eV for NdPt₂ and Nd–O nearest across (its joined cell's furthest atom, of Pt, moved 0.48 Å; less sure, for charge in r²SCAN's own bands and a negative barrier)"], "bonding": "shortest distance across 2.26 Å (Nd–O, the film's atom first); contacts within 1.17 times their covalent radii and 0.7 Å of both atoms' shortest: Nd–O 9.4 per nm² at 2.26–2.29 Å, Pt–Zn 2.4 per nm² at 2.68 Å, Pt–Sn 4.7 per nm² at 2.68–2.91 Å", "structure": {"cell_A": [[5.568, 0.0, 0.0], [0.584, 7.642, 0.0], [0.0, 0.0, 46.08]], "symbols": "O O O Zn Zn Sn Sn O O O O O O Zn Zn Sn Sn O O O O O O Zn Zn Sn Sn O O O O O O Zn Zn Sn Sn O O O O O O Zn Zn Sn Sn O O O O O O Zn Zn Sn Sn O O O O O O Zn Zn Sn Sn O O O Pt Nd Nd Pt Pt Pt Pt Nd Nd Pt Pt Pt Pt Nd Nd Pt Pt Pt Pt Nd Nd Pt Pt Pt Pt Nd Nd Pt Pt Pt", "substrate_atoms": 70, "positions_from_the_learned_potential_A": [[4.34, 4.9, 6.76], [0.67, 2.05, 7.07], [2.63, 7.43, 7.13], [0.09, 0.1, 7.77], [5.42, 3.66, 7.64], [2.41, 1.66, 7.96], [2.92, 5.56, 7.88], [2.57, 3.58, 8.58], [0.97, 5.89, 8.57], [4.17, 0.98, 8.76], [1.39, 0.93, 9.57], [3.76, 5.89, 9.69], [5.27, 3.55, 9.69], [3.11, 3.84, 10.48], [3.41, 7.62, 10.53], [5.67, 5.47, 10.4], [5.32, 1.67, 10.47], [5.53, 7.38, 11.2], [3.46, 2.05, 11.3], [1.68, 4.78, 11.5], [4.46, 4.78, 12.07], [0.67, 2.05, 12.26], [2.76, 7.38, 12.35], [6.15, 7.64, 13.1], [5.86, 3.82, 13.1], [2.55, 1.66, 13.1], [2.84, 5.48, 13.1], [2.47, 3.56, 13.86], [0.96, 5.88, 13.95], [4.16, 0.96, 14.14], [1.38, 0.96, 14.7], [3.74, 5.88, 14.89], [5.25, 3.56, 14.99], [3.08, 3.82, 15.74], [3.37, 7.64, 15.74], [5.63, 5.48, 15.74], [5.33, 1.66, 15.74], [5.55, 7.38, 16.49], [3.45, 2.05, 16.58], [1.67, 4.78, 16.77], [4.46, 4.78, 17.33], [0.67, 2.05, 17.53], [2.76, 7.38, 17.62], [6.15, 7.64, 18.37], [5.86, 3.82, 18.37], [2.55, 1.66, 18.37], [2.84, 5.48, 18.37], [2.47, 3.56, 19.12], [0.96, 5.88, 19.22], [4.15, 0.95, 19.44], [1.38, 0.99, 19.95], [3.74, 5.8, 20.18], [5.29, 3.56, 20.28], [3.04, 3.79, 21.02], [3.43, 7.64, 20.85], [5.64, 5.47, 21.01], [5.36, 1.67, 21.01], [5.59, 7.37, 21.71], [3.54, 2.1, 21.93], [1.63, 4.74, 22.17], [4.51, 4.85, 22.68], [0.72, 2.02, 22.86], [2.75, 7.36, 22.62], [0.26, 0.1, 23.48], [5.76, 3.68, 23.67], [2.72, 1.45, 23.71], [2.85, 5.51, 23.63], [2.71, 3.37, 24.46], [5.67, 4.37, 25.47], [4.3, 0.47, 24.54], [1.92, 6.59, 39.32], [1.86, 3.82, 38.61], [4.7, 6.2, 38.57], [0.23, 1.27, 38.03], [3.07, 1.25, 37.88], [4.6, 3.48, 37.28], [2.07, 6.97, 36.71], [4.35, 0.21, 35.4], [1.6, 2.26, 35.45], [3.25, 4.95, 35.49], [0.47, 5.05, 35.5], [2.07, 6.86, 34.0], [4.56, 3.08, 34.1], [1.89, 4.05, 32.66], [4.74, 5.94, 32.66], [0.24, 1.17, 32.66], [3.03, 1.17, 32.66], [4.57, 3.13, 31.35], [2.06, 6.92, 31.24], [4.38, 0.02, 29.76], [1.66, 2.16, 29.84], [3.3, 4.96, 29.91], [0.53, 4.95, 29.89], [2.05, 6.72, 28.4], [4.56, 3.05, 28.62], [2.0, 3.83, 26.59], [5.07, 6.43, 26.17], [0.32, 1.25, 27.29], [3.07, 1.17, 27.44], [2.27, 7.13, 25.68]], "relaxed_positions_A": [[4.34, 4.9, 6.76], [0.67, 2.05, 7.07], [2.63, 7.43, 7.13], [0.09, 0.1, 7.77], [5.42, 3.66, 7.64], [2.41, 1.66, 7.96], [2.92, 5.56, 7.88], [2.57, 3.58, 8.58], [0.97, 5.89, 8.57], [4.17, 0.98, 8.76], [1.39, 0.93, 9.57], [3.76, 5.89, 9.69], [5.27, 3.55, 9.69], [3.11, 3.84, 10.48], [3.41, 7.62, 10.53], [5.67, 5.47, 10.4], [5.32, 1.67, 10.47], [5.53, 7.38, 11.2], [3.46, 2.05, 11.3], [1.68, 4.78, 11.5], [4.46, 4.78, 12.07], [0.67, 2.05, 12.26], [2.76, 7.38, 12.35], [6.15, 7.64, 13.1], [5.86, 3.82, 13.1], [2.55, 1.66, 13.1], [2.84, 5.48, 13.1], [2.47, 3.56, 13.86], [0.96, 5.88, 13.95], [4.16, 0.96, 14.14], [1.38, 0.96, 14.7], [3.74, 5.88, 14.89], [5.25, 3.56, 14.99], [3.08, 3.82, 15.74], [3.37, 7.64, 15.74], [5.63, 5.48, 15.74], [5.33, 1.66, 15.74], [5.55, 7.38, 16.49], [3.45, 2.05, 16.58], [1.67, 4.78, 16.77], [4.46, 4.78, 17.33], [0.67, 2.05, 17.53], [2.76, 7.38, 17.62], [6.15, 7.64, 18.37], [5.86, 3.82, 18.37], [2.55, 1.66, 18.37], [2.84, 5.48, 18.37], [2.47, 3.56, 19.12], [0.96, 5.88, 19.22], [4.15, 0.96, 19.42], [1.37, 0.99, 19.94], [3.75, 5.82, 20.16], [5.28, 3.56, 20.26], [3.03, 3.78, 21.04], [3.43, 7.64, 20.87], [5.64, 5.47, 21.02], [5.35, 1.67, 21.01], [5.58, 7.37, 21.69], [3.52, 2.07, 21.93], [1.64, 4.73, 22.15], [4.49, 4.82, 22.65], [0.7, 2.03, 22.84], [2.72, 7.35, 22.62], [0.27, 0.09, 23.47], [5.71, 3.66, 23.7], [2.71, 1.45, 23.74], [2.86, 5.5, 23.64], [2.74, 3.37, 24.48], [5.67, 4.4, 25.46], [4.3, 0.41, 24.52], [1.9, 6.58, 39.17], [1.84, 3.81, 38.45], [4.68, 6.19, 38.42], [0.22, 1.26, 37.88], [3.05, 1.24, 37.73], [4.58, 3.48, 37.13], [2.05, 6.96, 36.56], [4.33, 0.2, 35.25], [1.58, 2.25, 35.3], [3.23, 4.94, 35.34], [0.45, 5.04, 35.35], [2.05, 6.86, 33.85], [4.54, 3.07, 33.94], [1.87, 4.04, 32.51], [4.72, 5.93, 32.51], [0.22, 1.17, 32.51], [3.01, 1.16, 32.51], [4.54, 3.16, 31.26], [2.05, 6.91, 31.12], [4.36, 0.06, 29.71], [1.66, 2.12, 29.75], [3.31, 4.99, 29.77], [0.54, 4.93, 29.82], [2.0, 6.75, 28.33], [4.58, 3.0, 28.6], [2.0, 3.91, 26.58], [5.08, 6.46, 26.16], [0.33, 1.29, 27.21], [3.06, 1.2, 27.37], [2.28, 7.15, 25.66]], "largest_force_eV_per_A": 0.023}, "notes_on_the_results": {"warnings": ["The Fermi level has reached r²SCAN's own conduction band, whose carriers hold it back, so the barriers are less sure. The edges are read just behind the relaxed atoms.", "A negative barrier's size isn't reliable, since the edges were corrected after the charge had settled, and the k-mesh misses the band's extremum. It means that there is little or no barrier, and that the other is about the gap.", "The joined cell has rearranged, moving an atom of O in ZnSnO₃ by 2.0 Å, and another search could end elsewhere.", "The crystals have begun to react or mix, and the values include that. These atoms have lost at least half of their shortest bonds to their own crystal, and are bonded to the other: 1 O of ZnSnO₃ (from Sn to Nd)."]}, "run_times": ["structure search with the learned potential PET-MAD and D3 (100 atoms): 393 s on 16 vCPUs (AMD EPYC).", "r²SCAN+rVV10 potentials and edges of a bulk crystal in our DFT code (10 atoms): 10 s on 16 vCPUs (AMD EPYC).", "HSE06 band edges of a bulk crystal in our DFT code (10 atoms): 19 s on 16 vCPUs (AMD EPYC).", "r²SCAN+rVV10 relaxation of a slab in our DFT code, 7 runs (30 to 100 atoms): 59 to 311 s each on 16 vCPUs (Intel Xeon).", "r²SCAN+rVV10 single point of a slab in our DFT code, 7 runs (30 to 100 atoms): 47 to 246 s each on 16 vCPUs (Intel Xeon)."]}